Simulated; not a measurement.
{"material": "Pnma HfSi(001) on Pnma Ca₃AsN(110)", "family": "metals on semiconductors and insulators", "design": {"substrate": "Ca3AsN", "film": "HfSi", "fit": 1}, "method": "One abrupt interface between two stoichiometric slabs in vacuum, at 0 K, with the film strained to the substrate. Indices are on the axes of each space group's standard setting. Each crystal was relaxed beforehand in r²SCAN+rVV10 in VASP. The learned potential PET-MAD ranked its faces and endings, and with D3 chose the arrangement, and but for magnetic metals and some other magnets set the film's thinning and inner displacements and each slab's far face, which DFT holds as they are. r²SCAN+rVV10 in our DFT code (PAW, 480 eV, dipole correction) relaxed up to 6 Å on each side of the interface, and the same atoms of each slab alone, for up to three pairs of endings. The values are those of the pair with the highest work of separation less the cost of its two cuts, which is the potential's less what the bare slabs gain in DFT. Band edges are those of the unstrained bulk crystals in HSE06, plus any spin–orbit shift from r²SCAN in VASP, lined up by the atoms' potentials in each slab's middle, and followed to the interface along any field there.", "check_against_measurements": {"summary": "The barriers were compared with published measurements on 249 pairs, whatever face was measured and with a pair's two barriers related by its measured gap, and were 0.45 eV off for electrons and 0.53 for holes (root mean square), with the largest misses on wide gaps. Their differences between two substrates under one metal beat predicting none, though for electrons only narrowly without the gaps of over 5 eV, but those between two metals on one substrate didn't: they were 0.44 eV off against 0.38, though 70% of those measured at 0.2 eV or more had the right sign. The works were compared with those of 62 pairs, mostly from liquid drops on ceramics or glass and then raised by 28% (the median by which the solid metals' calculated surface energies exceed their liquids' measured surface tensions), and were 0.76 J/m² too high on average, most of all on nitrides, SiC and diamond, and their differences were worse than predicting none (1.04 against 0.54 J/m²). The dipole is unchecked. Where two metals' barriers were calculated to differ by 0.65 eV or more, the measured difference was typically a third of that, so a ranking of metals is the calculation's, and may not hold in real contacts. The 25 electron barriers that were calculated at 0.6 eV or less, with 1.5 eV or more for holes, were 0.5 eV too low on average. About a fifth of the library was added after this comparison: most of its magnets, ordered alloys and semimetals, every crystal of over 24 atoms, and those with Pr, Nd or a noble gas. Eleven electron barriers with those metals, seven of them Cr's, were then 0.77 eV off, or 0.43 without Cr on BN, which was 2.2 eV too low. Three more were stopped unfinished.", "properties": {"electron barrier": {"bar": "missed, with an error in a change of substrate of 0.63 eV, against a bar of 0.40 and 1.31 for predicting no change", "least_change_taken_as_resolved": "0.65 eV"}, "hole barrier": {"bar": "missed, with an error in a change of substrate of 0.80 eV, against a bar of 0.40 and 1.71 for predicting no change", "least_change_taken_as_resolved": "0.8 eV"}}, "failed": {"a barrier's change between two metals on one substrate": "an error of 0.44 eV, against a bar of 0.40 and 0.38 for predicting no change", "work of separation": "an error in a change of 1.04 J/m², against a bar of 0.45 and 0.54 for predicting no change"}}, "known_limit": "An outer plane is only partly filled on Ca₃AsN(110) (which keeps Ca₃As of a plane of Ca₆As₂). Such a face's bare levels may be far from a real surface's, and so may the line-up where the crystals hardly bond. Against measurements of liquid metals on crystals with a gap, this method's works of separation did worse than predicting no change. They are those of ideal, clean faces, and can be many times the measured ones, above all on diamond, SiC and nitrides.", "warnings": ["Nothing tests whether the two crystals would react, or whether this interface could be grown. Other faces, endings or oxygen contents can give very different values."], "caution": "Some of these results are doubtful; see the notes after them.", "substrate": {"formula": "Ca3AsN", "space_group": "Pnma", "lattice_lengths_A": [6.69, 9.496, 6.699], "face": "(110)", "cells_in_the_ending": 1, "outer_planes_before_relaxing": "Ca₃As, N₂ at 1.4 Å, Ca₄As at 2.7 Å, Ca₂As at 2.9 Å", "hse06_gap_eV": 1.63, "r2scan_rvv10_gap_without_spin_orbit_coupling_eV": 1.2, "spin_orbit_coupling_included": true, "bare_ionisation_energy_eV": 2.6, "bare_electron_affinity_eV": 0.97}, "film": {"formula": "HfSi", "space_group": "Pnma", "lattice_lengths_A": [6.853, 3.761, 5.218], "face": "(001)", "cells_in_the_ending": 1, "outer_planes_before_relaxing": "HfSi, HfSi at 1.3 Å, HfSi at 2.6 Å", "note": "The lattice lengths are the unstrained crystal's, and the bare levels the strained film's.", "bare_work_function_eV": 3.77}, "fit": "3 cells of HfSi(001) on 1 of Ca₃AsN(110), with [100] along [001], in 77.8 Å² and 150 atoms; the film is strained by +3.0% and −2.2% in the plane and −0.1% along its normal", "values": {"electron_barrier_eV": 1.15, "hole_barrier_eV": 0.48, "work_of_separation_J_per_m2": 1.71, "shortest_distance_across_A": 2.02, "interface_dipole_eV": 1.65}, "standard_errors": {}, "definitions": {"electron_barrier_eV": "The substrate's conduction edge less the Fermi level.", "hole_barrier_eV": "The Fermi level less the substrate's valence edge.", "work_of_separation_J_per_m2": "The energy to part the interface into two relaxed slabs, with the film still strained.", "shortest_distance_across_A": "The shortest distance between an atom of the substrate and one of the film.", "interface_dipole_eV": "How far joining raises the film's levels against the substrate's, from where a common vacuum level puts them."}, "search": ["the learned potential PET-MAD, with D3's dispersion, relaxed 64 placings of 2 pairs of endings, and has a work of separation of 1.77 J/m² for this one", "Ca₃AsN ends, before relaxing and in one cell of its face, in Ca₃As, N₂ at 1.4 Å, Ca₄As at 2.7 Å, Ca₂As at 2.9 Å", "HfSi ends, before relaxing and in one cell of its face, in HfSi, HfSi at 1.3 Å, HfSi at 2.6 Å"], "other_endings": ["in the same DFT with Ca₃AsN ending in Ca₂As, Ca at 0.3 Å, N₂ at 1.4 Å, Ca₄As at 2.7 Å, which ranks 0.25 J/m² behind: electron barrier 0.70 eV, hole barrier 0.93 eV, dipole +1.91 eV and work of separation 1.53 J/m² (its joined cell's furthest atom, of As, moved 1.01 Å; less sure, for a field in a slab and states deep in a bare slab's gap)"], "bonding": "shortest distance across 2.02 Å (Hf–N, the film's atom first); contacts within 1.17 times their covalent radii and 0.7 Å of both atoms' shortest: Hf–N 1.3 per nm² at 2.02 Å, Hf–As 1.3 per nm² at 2.55 Å, Si–Ca 7.7 per nm² at 2.95–3.19 Å, Hf–Ca 5.1 per nm² at 3.38–3.56 Å", "structure": {"cell_A": [[6.699, 0.0, 0.0], [0.0, 11.616, 0.0], [0.0, 0.0, 51.2]], "symbols": "Ca Ca As Ca N N Ca As Ca Ca Ca Ca As Ca N N Ca As Ca Ca Ca Ca As Ca N N Ca As Ca Ca Ca Ca As Ca N N Ca As Ca Ca Ca Ca As Ca N N Ca As Ca Ca Ca Ca As Ca N N Ca As Ca Ca Ca Ca As Ca N N Ca As Ca Ca Ca Ca As Ca N N Ca As Ca Ca Ca Ca As Ca N N Ca As Ca Ca Hf Si Si Hf Hf Si Si Hf Hf Si Si Hf Hf Si Si Hf Hf Si Si Hf Hf Si Si Hf Hf Si Si Hf Hf Si Si Hf Hf Si Si Hf Hf Si Si Hf Hf Si Si Hf Hf Si Si Hf Hf Si Si Hf Hf Si Si Hf Hf Si Si Hf", "substrate_atoms": 90, "positions_from_the_learned_potential_A": [[6.29, 2.01, 6.93], [1.98, 11.05, 7.1], [3.22, 2.03, 6.98], [2.18, 4.77, 6.89], [0.11, 0.19, 8.12], [3.35, 5.87, 8.25], [5.16, 6.95, 8.87], [3.2, 9.72, 9.56], [4.7, 0.66, 9.3], [3.8, 3.95, 9.45], [0.17, 9.96, 9.64], [1.47, 1.48, 9.56], [0.13, 4.13, 9.39], [1.93, 6.86, 9.68], [3.4, 2.0, 10.84], [6.63, 7.85, 10.68], [4.77, 8.71, 11.88], [0.01, 0.04, 12.16], [5.23, 2.65, 12.13], [6.44, 5.83, 12.0], [3.11, 0.06, 12.16], [1.87, 3.23, 12.2], [3.34, 5.93, 12.21], [1.48, 8.76, 12.4], [0.0, 3.94, 13.51], [3.35, 9.75, 13.51], [5.22, 10.73, 14.61], [3.36, 1.95, 14.8], [4.82, 4.65, 14.81], [3.58, 7.79, 14.85], [0.23, 2.01, 14.9], [1.48, 5.15, 14.94], [0.01, 7.85, 14.94], [1.87, 10.68, 15.13], [3.35, 5.86, 16.24], [0.0, 0.06, 16.24], [4.82, 1.04, 17.35], [6.69, 3.87, 17.54], [5.22, 6.57, 17.54], [6.47, 9.71, 17.58], [3.12, 3.94, 17.63], [1.87, 7.08, 17.67], [3.34, 9.78, 17.68], [1.48, 1.0, 17.87], [0.0, 7.79, 18.98], [3.35, 1.98, 18.98], [5.22, 2.97, 20.08], [3.36, 5.8, 20.27], [4.82, 8.5, 20.28], [3.58, 0.03, 20.32], [0.23, 5.87, 20.37], [1.48, 9.01, 20.41], [0.01, 0.09, 20.41], [1.87, 2.92, 20.6], [3.35, 9.72, 21.71], [0.0, 3.91, 21.71], [4.82, 4.9, 22.82], [6.69, 7.73, 23.01], [5.22, 10.43, 23.01], [6.47, 1.95, 23.05], [3.12, 7.79, 23.1], [1.87, 10.93, 23.14], [3.34, 2.02, 23.15], [1.48, 4.85, 23.34], [0.0, 0.03, 24.44], [3.35, 5.84, 24.44], [5.22, 6.82, 25.55], [3.4, 9.57, 25.77], [4.7, 0.61, 25.65], [3.55, 3.83, 25.67], [0.27, 9.7, 25.94], [1.36, 1.29, 25.91], [6.64, 3.96, 25.68], [1.95, 6.87, 26.09], [3.28, 1.89, 27.08], [0.07, 7.74, 27.34], [4.89, 8.64, 28.42], [6.6, 11.36, 28.37], [5.33, 2.51, 28.12], [6.52, 5.59, 28.21], [2.98, 11.55, 28.54], [2.18, 3.44, 28.63], [3.55, 5.97, 28.48], [1.59, 8.36, 29.26], [0.04, 3.7, 29.48], [3.31, 9.66, 30.36], [5.21, 10.89, 31.0], [3.8, 1.89, 30.5], [5.22, 4.51, 30.93], [0.41, 1.8, 30.57], [5.96, 1.88, 44.2], [4.2, 11.56, 44.31], [0.92, 11.56, 43.28], [2.81, 1.88, 43.09], [5.15, 11.56, 41.72], [0.33, 1.88, 41.7], [3.67, 1.88, 40.52], [1.78, 11.56, 40.49], [6.12, 1.87, 39.15], [4.24, 11.56, 39.09], [0.88, 11.56, 37.94], [2.77, 1.87, 37.88], [5.12, 11.51, 36.54], [0.31, 1.87, 36.52], [3.7, 1.88, 35.36], [1.8, 11.54, 35.33], [6.14, 1.84, 33.99], [4.22, 11.47, 33.84], [0.91, 11.55, 32.8], [2.76, 1.92, 32.82], [5.96, 9.62, 44.2], [4.2, 7.68, 44.31], [0.92, 7.68, 43.28], [2.81, 9.62, 43.09], [5.15, 7.68, 41.72], [0.33, 9.62, 41.7], [3.67, 9.62, 40.52], [1.78, 7.68, 40.49], [6.12, 9.62, 39.15], [4.24, 7.68, 39.09], [0.88, 7.68, 37.94], [2.77, 9.62, 37.88], [5.12, 7.7, 36.52], [0.32, 9.61, 36.51], [3.65, 9.58, 35.25], [1.74, 7.67, 35.22], [6.19, 9.59, 33.98], [4.24, 7.7, 33.72], [0.69, 7.7, 32.42], [2.7, 9.52, 32.29], [5.96, 5.75, 44.2], [4.2, 3.81, 44.31], [0.92, 3.81, 43.28], [2.81, 5.75, 43.09], [5.15, 3.81, 41.72], [0.33, 5.75, 41.7], [3.67, 5.75, 40.52], [1.78, 3.81, 40.49], [6.12, 5.75, 39.15], [4.24, 3.81, 39.09], [0.88, 3.81, 37.94], [2.77, 5.75, 37.88], [5.13, 3.84, 36.55], [0.32, 5.76, 36.52], [3.66, 5.78, 35.31], [1.8, 3.83, 35.35], [6.17, 5.8, 33.98], [4.26, 3.88, 33.87], [0.83, 3.79, 32.82], [2.54, 5.81, 32.79]], "relaxed_positions_A": [[6.29, 2.01, 6.93], [1.98, 11.05, 7.1], [3.22, 2.03, 6.98], [2.18, 4.77, 6.89], [0.11, 0.19, 8.12], [3.35, 5.87, 8.25], [5.16, 6.95, 8.87], [3.2, 9.72, 9.56], [4.7, 0.66, 9.3], [3.8, 3.95, 9.45], [0.17, 9.96, 9.64], [1.47, 1.48, 9.56], [0.13, 4.13, 9.39], [1.93, 6.86, 9.68], [3.4, 2.0, 10.84], [6.63, 7.85, 10.68], [4.77, 8.71, 11.88], [0.01, 0.04, 12.16], [5.23, 2.65, 12.13], [6.44, 5.83, 12.0], [3.11, 0.06, 12.16], [1.87, 3.23, 12.2], [3.34, 5.93, 12.21], [1.48, 8.76, 12.4], [0.0, 3.94, 13.51], [3.35, 9.75, 13.51], [5.22, 10.73, 14.61], [3.36, 1.95, 14.8], [4.82, 4.65, 14.81], [3.58, 7.79, 14.85], [0.23, 2.01, 14.9], [1.48, 5.15, 14.94], [0.01, 7.85, 14.94], [1.87, 10.68, 15.13], [3.35, 5.86, 16.24], [0.0, 0.06, 16.24], [4.82, 1.04, 17.35], [6.69, 3.87, 17.54], [5.22, 6.57, 17.54], [6.47, 9.71, 17.58], [3.12, 3.94, 17.63], [1.87, 7.08, 17.67], [3.34, 9.78, 17.68], [1.48, 1.0, 17.87], [0.0, 7.79, 18.98], [3.35, 1.98, 18.98], [5.22, 2.97, 20.08], [3.36, 5.8, 20.27], [4.82, 8.5, 20.28], [3.58, 0.03, 20.32], [0.23, 5.87, 20.37], [1.48, 9.01, 20.41], [0.01, 0.09, 20.41], [1.87, 2.92, 20.6], [3.35, 9.72, 21.71], [0.0, 3.91, 21.71], [4.82, 4.9, 22.82], [6.69, 7.73, 23.01], [5.22, 10.43, 23.01], [6.47, 1.95, 23.05], [3.12, 7.79, 23.1], [1.87, 10.93, 23.14], [3.34, 2.02, 23.15], [1.48, 4.85, 23.34], [0.0, 0.03, 24.44], [3.35, 5.84, 24.44], [5.22, 6.82, 25.55], [3.41, 9.57, 25.77], [4.7, 0.62, 25.66], [3.54, 3.84, 25.69], [0.28, 9.72, 25.94], [1.36, 1.3, 25.93], [6.63, 3.95, 25.67], [1.97, 6.88, 26.09], [3.29, 1.9, 27.13], [0.09, 7.74, 27.35], [4.89, 8.65, 28.38], [6.61, 11.36, 28.37], [5.36, 2.52, 28.12], [6.56, 5.58, 28.18], [2.99, 11.57, 28.6], [2.25, 3.44, 28.75], [3.56, 5.97, 28.49], [1.59, 8.4, 29.23], [0.07, 3.71, 29.48], [3.29, 9.68, 30.39], [5.25, 10.81, 31.0], [3.96, 1.88, 30.6], [5.25, 4.55, 30.92], [0.36, 1.79, 30.58], [5.94, 1.88, 44.23], [4.18, 11.56, 44.34], [0.9, 11.56, 43.31], [2.78, 1.88, 43.12], [5.12, 11.56, 41.75], [0.31, 1.88, 41.74], [3.64, 1.88, 40.56], [1.76, 11.56, 40.53], [6.1, 1.88, 39.18], [4.21, 11.56, 39.12], [0.86, 11.56, 37.97], [2.75, 1.88, 37.91], [5.09, 11.52, 36.56], [0.28, 1.87, 36.52], [3.67, 1.88, 35.37], [1.78, 11.55, 35.36], [6.11, 1.84, 33.98], [4.18, 11.48, 33.85], [0.89, 11.54, 32.81], [2.71, 1.9, 32.83], [5.94, 9.62, 44.23], [4.18, 7.69, 44.34], [0.9, 7.69, 43.31], [2.78, 9.62, 43.12], [5.12, 7.69, 41.75], [0.31, 9.62, 41.74], [3.64, 9.62, 40.56], [1.76, 7.69, 40.53], [6.1, 9.62, 39.18], [4.21, 7.69, 39.12], [0.86, 7.69, 37.97], [2.75, 9.62, 37.91], [5.09, 7.7, 36.53], [0.3, 9.61, 36.53], [3.62, 9.58, 35.28], [1.73, 7.67, 35.26], [6.17, 9.6, 34.01], [4.22, 7.69, 33.68], [0.68, 7.72, 32.48], [2.68, 9.56, 32.32], [5.94, 5.75, 44.23], [4.18, 3.81, 44.34], [0.9, 3.81, 43.31], [2.78, 5.75, 43.12], [5.12, 3.81, 41.75], [0.31, 5.75, 41.74], [3.64, 5.75, 40.56], [1.76, 3.81, 40.53], [6.1, 5.75, 39.18], [4.21, 3.81, 39.12], [0.86, 3.81, 37.97], [2.75, 5.75, 37.91], [5.11, 3.83, 36.56], [0.29, 5.76, 36.54], [3.64, 5.78, 35.33], [1.78, 3.82, 35.38], [6.15, 5.78, 34.01], [4.21, 3.88, 33.86], [0.83, 3.79, 32.82], [2.5, 5.79, 32.82]], "largest_force_eV_per_A": 0.024}, "notes_on_the_results": {"warnings": ["Alone, the slab of Ca₃AsN has states deep in its gap, as a face that isn't fully reconstructed does. Its bare levels, the dipole and the work may therefore be far from a real surface's."]}, "run_times": ["structure search with the learned potential PET-MAD and D3 (150 atoms): 556 s on 16 vCPUs (AMD EPYC).", "r²SCAN+rVV10 potentials and edges of a bulk crystal in our DFT code (20 atoms): 7 s on 16 vCPUs (AMD EPYC).", "HSE06 band edges of a bulk crystal in our DFT code (20 atoms): 8 s on 60 vCPUs (AMD EPYC).", "r²SCAN+rVV10 relaxation of a slab in our DFT code, 5 runs (60 to 150 atoms): 113 to 1,510 s each on 16 vCPUs (AMD EPYC, Intel Xeon).", "r²SCAN+rVV10 single point of a slab in our DFT code, 2 runs (150 atoms): 402 to 1,291 s each on 60 vCPUs (AMD EPYC).", "r²SCAN+rVV10 single point of a slab in our DFT code, 3 runs (60 to 90 atoms): 43 to 224 s each on 16 vCPUs (AMD EPYC, Intel Xeon)."]}